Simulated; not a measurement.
{"material": "I4/mcm Ir₃Si(101) on C2/m Y₂Si₂O₇(110)", "family": "metals on semiconductors and insulators", "design": {"substrate": "Y2Si2O7", "film": "Ir3Si", "fit": 1}, "method": "One abrupt interface between two stoichiometric slabs in vacuum, at 0 K, with the film strained to the substrate. Indices are on the axes of each space group's standard setting. Each crystal was relaxed beforehand in r²SCAN+rVV10 in VASP. The learned potential PET-MAD ranked its faces and endings, and with D3 chose the arrangement, and but for magnetic metals and some other magnets set the film's thinning and inner displacements and each slab's far face, which DFT holds as they are. r²SCAN+rVV10 in our DFT code (PAW, 480 eV, dipole correction) relaxed up to 6 Å on each side of the interface, and the same atoms of each slab alone, for up to three pairs of endings. The values are those of the pair with the highest work of separation less the cost of its two cuts, which is the potential's less what the bare slabs gain in DFT. Band edges are those of the unstrained bulk crystals in HSE06, plus any spin–orbit shift from r²SCAN in VASP, lined up by the atoms' potentials in each slab's middle, and followed to the interface along any field there.", "check_against_measurements": {"summary": "The barriers were compared with published measurements on 249 pairs, whatever face was measured and with a pair's two barriers related by its measured gap, and were 0.45 eV off for electrons and 0.53 for holes (root mean square), with the largest misses on wide gaps. Their differences between two substrates under one metal beat predicting none, though for electrons only narrowly without the gaps of over 5 eV, but those between two metals on one substrate didn't: they were 0.44 eV off against 0.38, though 70% of those measured at 0.2 eV or more had the right sign. The works were compared with those of 62 pairs, mostly from liquid drops on ceramics or glass and then raised by 28% (the median by which the solid metals' calculated surface energies exceed their liquids' measured surface tensions), and were 0.76 J/m² too high on average, most of all on nitrides, SiC and diamond, and their differences were worse than predicting none (1.04 against 0.54 J/m²). The dipole is unchecked. Where two metals' barriers were calculated to differ by 0.65 eV or more, the measured difference was typically a third of that, so a ranking of metals is the calculation's, and may not hold in real contacts. The 25 electron barriers that were calculated at 0.6 eV or less, with 1.5 eV or more for holes, were 0.5 eV too low on average. About a fifth of the library was added after this comparison: most of its magnets, ordered alloys and semimetals, every crystal of over 24 atoms, and those with Pr, Nd or a noble gas. Eleven electron barriers with those metals, seven of them Cr's, were then 0.77 eV off, or 0.43 without Cr on BN, which was 2.2 eV too low. Three more were stopped unfinished.", "properties": {"electron barrier": {"bar": "missed, with an error in a change of substrate of 0.63 eV, against a bar of 0.40 and 1.31 for predicting no change", "least_change_taken_as_resolved": "0.65 eV"}, "hole barrier": {"bar": "missed, with an error in a change of substrate of 0.80 eV, against a bar of 0.40 and 1.71 for predicting no change", "least_change_taken_as_resolved": "0.8 eV"}}, "failed": {"a barrier's change between two metals on one substrate": "an error of 0.44 eV, against a bar of 0.40 and 0.38 for predicting no change", "work of separation": "an error in a change of 1.04 J/m², against a bar of 0.45 and 0.54 for predicting no change"}}, "known_limit": "Against measurements of liquid metals on crystals with a gap, this method's works of separation did worse than predicting no change. They are those of ideal, clean faces, and can be many times the measured ones, above all on diamond, SiC and nitrides.", "warnings": ["Nothing tests how far the two crystals would react in time, or whether this interface could be grown. Other faces, endings or oxygen contents can give very different values."], "caution": "Some of these results are doubtful; see the notes after them.", "substrate": {"formula": "Y2Si2O7", "space_group": "C2/m", "lattice_lengths_A": [6.876, 8.965, 4.718], "face": "(110)", "cells_in_the_ending": 1, "outer_planes_before_relaxing": "O₂, Y at 0.4 Å, Si at 0.9 Å, O at 1.6 Å", "on_the_relaxed_bare_face": "each element's outermost atom lies at a depth of 0.0 Å for O, 0.6 Å for Y and 0.9 Å for Si", "hse06_gap_eV": 6.62, "r2scan_rvv10_gap_without_spin_orbit_coupling_eV": 5.37, "spin_orbit_coupling_included": true, "bare_ionisation_energy_eV": 7.84, "bare_electron_affinity_eV": 1.22}, "film": {"formula": "Ir3Si", "space_group": "I4/mcm", "lattice_lengths_A": [5.228, 5.228, 7.962], "face": "(101)", "cells_in_the_ending": 1, "outer_planes_before_relaxing": "Ir₂Si, Ir at 0.6 Å, Ir₂Si at 2.4 Å, Ir at 2.8 Å", "on_the_relaxed_bare_face": "each element's outermost atom lies at a depth of 0.0 Å for Ir and 0.1 Å for Si", "note": "The lattice lengths are the unstrained crystal's, and the bare levels the strained film's.", "bare_work_function_eV": 5.11}, "fit": "3 cells of Ir₃Si(101) on 3 of Y₂Si₂O₇(110), with [1-1-1] along [1-10], in 79.3 Å² and 204 atoms; the film is strained by +5.0% and +1.2% in the plane and −2.8% along its normal", "values": {"electron_barrier_eV": 2.97, "hole_barrier_eV": 3.64, "work_of_separation_J_per_m2": 1.18, "shortest_distance_across_A": 1.79, "interface_dipole_eV": 0.92}, "standard_errors": {}, "definitions": {"electron_barrier_eV": "The substrate's conduction edge less the Fermi level.", "hole_barrier_eV": "The Fermi level less the substrate's valence edge.", "work_of_separation_J_per_m2": "The energy to part the interface into two relaxed slabs, with the film still strained.", "shortest_distance_across_A": "The shortest distance between an atom of the substrate and one of the film.", "interface_dipole_eV": "How far joining raises the film's levels against the substrate's, from where a common vacuum level puts them."}, "search": ["the learned potential PET-MAD, with D3's dispersion, relaxed 32 placings, and has a work of separation of 1.27 J/m² for this one", "Y₂Si₂O₇ ends, before relaxing and in one cell of its face, in O₂, Y at 0.4 Å, Si at 0.9 Å, O at 1.6 Å", "Ir₃Si ends, before relaxing and in one cell of its face, in Ir₂Si, Ir at 0.6 Å, Ir₂Si at 2.4 Å, Ir at 2.8 Å"], "other_endings": [], "bonding": "shortest distance across 1.79 Å (Si–O, the film's atom first); contacts within 1.17 times their covalent radii and 0.7 Å of both atoms' shortest: Si–O 1.3 per nm² at 1.79 Å, Ir–O 3.8 per nm² at 2.16–2.24 Å, Ir–Y 5.0 per nm² at 2.81–3.12 Å, Si–Y 1.3 per nm² at 3.18 Å", "structure": {"cell_A": [[-0.699, 5.606, 0.0], [-14.153, 0.0, 0.0], [0.0, 0.0, 48.0]], "symbols": "O O Y Si O O O Si Y O O O O Y Si O O O Si Y O O O O Y Si O O O Si Y O O O O Y Si O O O Si Y O O O O Y Si O O O Si Y O O O O Y Si O O O Si Y O O O O Y Si O O O Si Y O O O O Y Si O O O Si Y O O O O Y Si O O O Si Y O O O O Y Si O O O Si Y O O O O Y Si O O O Si Y O O O O Y Si O O O Si Y O O Ir Ir Si Ir Ir Ir Si Ir Ir Ir Si Ir Ir Ir Si Ir Ir Ir Si Ir Ir Ir Si Ir Ir Ir Si Ir Ir Ir Si Ir Ir Ir Si Ir Ir Ir Si Ir Ir Ir Si Ir Ir Ir Si Ir Ir Ir Si Ir Ir Ir Si Ir Ir Ir Si Ir Ir Ir Si Ir Ir Ir Si Ir Ir Ir Si Ir", "substrate_atoms": 132, "positions_from_the_learned_potential_A": [[-6.6, 0.4, 7.6], [-9.83, 2.73, 7.34], [-8.3, 4.12, 7.95], [-5.94, 1.7, 8.29], [-7.07, 2.68, 9.01], [-4.98, 1.18, 9.54], [-8.99, 4.53, 9.96], [-9.17, 0.11, 10.66], [-7.54, 3.09, 11.16], [-6.39, 5.03, 11.45], [-8.26, 1.02, 11.66], [-6.1, 2.36, 12.81], [-8.69, 4.02, 12.84], [-6.82, 0.29, 13.23], [-5.17, 3.36, 13.71], [-6.1, 4.51, 14.42], [-9.17, 2.48, 14.88], [-7.54, 0.45, 15.35], [-8.46, 1.6, 16.06], [-6.82, 4.67, 16.53], [-4.94, 0.94, 16.93], [-7.54, 2.6, 16.96], [-5.4, 3.93, 18.19], [-7.99, 5.58, 18.22], [-6.12, 1.85, 18.62], [-9.19, 4.93, 19.09], [-9.41, 0.46, 19.8], [-8.48, 4.04, 20.27], [-6.84, 2.02, 20.73], [-7.76, 3.16, 21.44], [-5.42, 0.63, 21.91], [-8.96, 2.51, 22.31], [-6.84, 4.16, 22.34], [-9.33, 5.53, 23.46], [-6.58, 1.56, 23.68], [-5.35, 3.4, 24.01], [-7.8, 0.87, 24.51], [-8.75, 1.98, 25.25], [-7.76, 5.49, 25.61], [-6.03, 3.56, 26.17], [-7.0, 4.71, 26.8], [-9.89, 2.55, 27.15], [-8.06, 3.91, 27.79], [-5.39, 0.18, 27.6], [-1.88, 0.4, 7.6], [-5.11, 2.73, 7.34], [-3.58, 4.12, 7.95], [-1.22, 1.7, 8.29], [-2.35, 2.68, 9.01], [-0.27, 1.18, 9.54], [-4.28, 4.53, 9.96], [-4.45, 0.11, 10.66], [-2.83, 3.09, 11.16], [-1.68, 5.03, 11.45], [-3.54, 1.02, 11.66], [-1.38, 2.36, 12.81], [-3.97, 4.02, 12.84], [-2.1, 0.29, 13.23], [-0.45, 3.36, 13.71], [-1.38, 4.51, 14.42], [-4.46, 2.48, 14.88], [-2.82, 0.45, 15.35], [-3.74, 1.6, 16.06], [-2.1, 4.67, 16.53], [-0.22, 0.94, 16.93], [-2.82, 2.6, 16.96], [-0.68, 3.93, 18.19], [-3.27, 5.58, 18.22], [-1.4, 1.85, 18.62], [-4.47, 4.93, 19.09], [-4.7, 0.46, 19.8], [-3.76, 4.04, 20.27], [-2.12, 2.02, 20.73], [-3.04, 3.16, 21.44], [-0.7, 0.63, 21.91], [-4.24, 2.51, 22.31], [-2.12, 4.16, 22.34], [-4.69, 5.5, 23.58], [-1.82, 1.52, 23.72], [-0.6, 3.42, 24.06], [-3.03, 0.81, 24.54], [-3.91, 1.96, 25.3], [-3.08, 5.32, 25.61], [-1.09, 3.74, 26.31], [-2.23, 4.77, 26.9], [-4.68, 2.29, 27.37], [-3.24, 3.91, 27.86], [-0.92, 0.46, 27.68], [-11.32, 0.4, 7.6], [-0.39, 2.73, 7.34], [-13.02, 4.12, 7.95], [-10.65, 1.7, 8.29], [-11.79, 2.68, 9.01], [-9.7, 1.18, 9.54], [-13.71, 4.53, 9.96], [-13.89, 0.11, 10.66], [-12.26, 3.09, 11.16], [-11.11, 5.03, 11.45], [-12.97, 1.02, 11.66], [-10.81, 2.36, 12.81], [-13.41, 4.02, 12.84], [-11.53, 0.29, 13.23], [-9.89, 3.36, 13.71], [-10.81, 4.51, 14.42], [-13.89, 2.48, 14.88], [-12.25, 0.45, 15.35], [-13.18, 1.6, 16.06], [-11.53, 4.67, 16.53], [-9.66, 0.94, 16.93], [-12.25, 2.6, 16.96], [-10.11, 3.93, 18.19], [-12.71, 5.58, 18.22], [-10.83, 1.85, 18.62], [-13.91, 4.93, 19.09], [-14.13, 0.46, 19.8], [-13.19, 4.04, 20.27], [-11.55, 2.02, 20.73], [-12.48, 3.16, 21.44], [-10.13, 0.63, 21.91], [-13.68, 2.51, 22.31], [-11.55, 4.16, 22.34], [-14.12, 5.47, 23.32], [-11.26, 1.47, 23.72], [-10.07, 3.46, 23.91], [-12.54, 0.73, 24.37], [-13.42, 1.81, 25.21], [-12.79, 4.99, 25.25], [-10.29, 4.38, 25.88], [-11.71, 4.89, 26.49], [-13.82, 2.29, 27.36], [-12.03, 3.57, 27.38], [-11.06, 0.73, 27.17], [-2.4, 0.81, 40.66], [-2.26, 3.83, 40.5], [-4.89, 4.8, 40.59], [-4.66, 2.31, 40.3], [-6.14, 4.04, 38.66], [-3.55, 0.58, 38.35], [-6.17, 1.56, 38.56], [-3.56, 3.41, 38.11], [-5.56, 0.18, 36.64], [-5.55, 3.0, 36.26], [-2.92, 1.97, 36.29], [-3.65, 5.08, 35.99], [-4.38, 1.28, 34.5], [-2.46, 3.35, 34.23], [-5.12, 4.38, 34.21], [-1.78, 0.56, 33.83], [-4.47, 2.99, 32.35], [-3.79, 0.15, 32.06], [-6.09, 1.08, 31.98], [-1.88, 2.32, 31.82], [-3.42, 3.99, 30.04], [-5.94, 2.53, 30.01], [-3.19, 1.46, 30.04], [-5.7, 5.55, 29.69], [-7.35, 2.68, 40.66], [-6.51, 0.09, 40.5], [-9.15, 1.06, 40.59], [-9.61, 4.17, 40.3], [-10.39, 0.3, 38.66], [-8.5, 2.45, 38.35], [-11.12, 3.43, 38.56], [-8.51, 5.28, 38.11], [-10.51, 2.05, 36.64], [-10.5, 4.87, 36.26], [-7.87, 3.84, 36.29], [-7.9, 1.35, 35.99], [-9.33, 3.15, 34.5], [-7.43, 5.25, 34.22], [-9.36, 0.66, 34.19], [-6.73, 2.48, 33.84], [-9.42, 4.82, 32.37], [-8.73, 2.06, 32.16], [-11.05, 2.91, 31.99], [-6.86, 4.26, 31.77], [-7.64, 0.39, 30.22], [-10.72, 4.36, 30.04], [-8.12, 3.56, 29.53], [-9.86, 1.81, 29.88], [-12.3, 4.55, 40.66], [-11.46, 1.96, 40.5], [-14.1, 2.93, 40.59], [-13.86, 0.44, 40.3], [-1.18, 2.17, 38.66], [-13.45, 4.31, 38.35], [-1.92, 5.3, 38.56], [-12.76, 1.54, 38.11], [-1.3, 3.92, 36.64], [-0.6, 1.13, 36.26], [-12.12, 0.1, 36.29], [-12.85, 3.22, 35.99], [-14.28, 5.02, 34.5], [-11.7, 1.49, 34.24], [-14.3, 2.49, 34.19], [-11.67, 4.31, 33.86], [-13.73, 1.01, 32.33], [-13.68, 3.87, 32.15], [-1.93, 4.79, 31.87], [-11.11, 0.43, 31.86], [-12.57, 2.15, 30.22], [-0.84, 0.7, 29.86], [-13.02, 5.28, 29.95], [-0.65, 3.7, 29.83]], "relaxed_positions_A": [[-6.6, 0.4, 7.6], [-9.83, 2.73, 7.34], [-8.3, 4.12, 7.95], [-5.94, 1.7, 8.29], [-7.07, 2.68, 9.01], [-4.98, 1.18, 9.54], [-8.99, 4.53, 9.96], [-9.17, 0.11, 10.66], [-7.54, 3.09, 11.16], [-6.39, 5.03, 11.45], [-8.26, 1.02, 11.66], [-6.1, 2.36, 12.81], [-8.69, 4.02, 12.84], [-6.82, 0.29, 13.23], [-5.17, 3.36, 13.71], [-6.1, 4.51, 14.42], [-9.17, 2.48, 14.88], [-7.54, 0.45, 15.35], [-8.46, 1.6, 16.06], [-6.82, 4.67, 16.53], [-4.94, 0.94, 16.93], [-7.54, 2.6, 16.96], [-5.4, 3.93, 18.19], [-7.99, 5.58, 18.22], [-6.12, 1.85, 18.62], [-9.19, 4.93, 19.09], [-9.41, 0.46, 19.8], [-8.48, 4.04, 20.27], [-6.84, 2.02, 20.73], [-7.76, 3.16, 21.44], [-5.42, 0.63, 21.91], [-8.96, 2.51, 22.31], [-6.84, 4.16, 22.34], [-9.34, 5.53, 23.45], [-6.57, 1.56, 23.68], [-5.34, 3.4, 24.02], [-7.8, 0.86, 24.5], [-8.74, 1.97, 25.24], [-7.77, 5.43, 25.57], [-6.02, 3.56, 26.17], [-7.0, 4.7, 26.79], [-9.87, 2.55, 27.14], [-8.06, 3.91, 27.79], [-5.42, 0.19, 27.58], [-1.88, 0.4, 7.6], [-5.11, 2.73, 7.34], [-3.58, 4.12, 7.95], [-1.22, 1.7, 8.29], [-2.35, 2.68, 9.01], [-0.27, 1.18, 9.54], [-4.28, 4.53, 9.96], [-4.45, 0.11, 10.66], [-2.83, 3.09, 11.16], [-1.68, 5.03, 11.45], [-3.54, 1.02, 11.66], [-1.38, 2.36, 12.81], [-3.97, 4.02, 12.84], [-2.1, 0.29, 13.23], [-0.45, 3.36, 13.71], [-1.38, 4.51, 14.42], [-4.46, 2.48, 14.88], [-2.82, 0.45, 15.35], [-3.74, 1.6, 16.06], [-2.1, 4.67, 16.53], [-0.22, 0.94, 16.93], [-2.82, 2.6, 16.96], [-0.68, 3.93, 18.19], [-3.27, 5.58, 18.22], [-1.4, 1.85, 18.62], [-4.47, 4.93, 19.09], [-4.7, 0.46, 19.8], [-3.76, 4.04, 20.27], [-2.12, 2.02, 20.73], [-3.04, 3.16, 21.44], [-0.7, 0.63, 21.91], [-4.24, 2.51, 22.31], [-2.12, 4.16, 22.34], [-4.69, 5.5, 23.56], [-1.81, 1.51, 23.71], [-0.61, 3.41, 24.06], [-3.02, 0.79, 24.53], [-3.9, 1.94, 25.3], [-3.07, 5.27, 25.56], [-1.09, 3.71, 26.31], [-2.22, 4.75, 26.88], [-4.67, 2.28, 27.37], [-3.25, 3.92, 27.84], [-0.9, 0.45, 27.63], [-11.32, 0.4, 7.6], [-0.39, 2.73, 7.34], [-13.02, 4.12, 7.95], [-10.65, 1.7, 8.29], [-11.79, 2.68, 9.01], [-9.7, 1.18, 9.54], [-13.71, 4.53, 9.96], [-13.89, 0.11, 10.66], [-12.26, 3.09, 11.16], [-11.11, 5.03, 11.45], [-12.97, 1.02, 11.66], [-10.81, 2.36, 12.81], [-13.41, 4.02, 12.84], [-11.53, 0.29, 13.23], [-9.89, 3.36, 13.71], [-10.81, 4.51, 14.42], [-13.89, 2.48, 14.88], [-12.25, 0.45, 15.35], [-13.18, 1.6, 16.06], [-11.53, 4.67, 16.53], [-9.66, 0.94, 16.93], [-12.25, 2.6, 16.96], [-10.11, 3.93, 18.19], [-12.71, 5.58, 18.22], [-10.83, 1.85, 18.62], [-13.91, 4.93, 19.09], [-14.13, 0.46, 19.8], [-13.19, 4.04, 20.27], [-11.55, 2.02, 20.73], [-12.48, 3.16, 21.44], [-10.13, 0.63, 21.91], [-13.68, 2.51, 22.31], [-11.55, 4.16, 22.34], [-14.12, 5.47, 23.32], [-11.25, 1.46, 23.71], [-10.08, 3.46, 23.91], [-12.53, 0.72, 24.37], [-13.4, 1.82, 25.19], [-12.79, 4.99, 25.27], [-10.29, 4.38, 25.88], [-11.71, 4.9, 26.51], [-13.79, 2.26, 27.35], [-12.0, 3.59, 27.43], [-11.06, 0.75, 27.18], [-2.44, 0.83, 40.66], [-2.3, 3.85, 40.5], [-4.93, 4.82, 40.59], [-4.7, 2.33, 40.3], [-6.17, 4.06, 38.66], [-3.58, 0.6, 38.35], [-6.21, 1.58, 38.56], [-3.6, 3.43, 38.11], [-5.6, 0.2, 36.64], [-5.59, 3.02, 36.26], [-2.96, 1.99, 36.29], [-3.68, 5.11, 35.99], [-4.42, 1.3, 34.5], [-2.55, 3.41, 34.21], [-5.18, 4.42, 34.2], [-1.82, 0.63, 33.84], [-4.52, 3.0, 32.35], [-3.78, 0.18, 32.04], [-6.1, 1.08, 32.01], [-1.9, 2.41, 31.81], [-3.42, 4.0, 30.05], [-5.95, 2.54, 30.02], [-3.18, 1.44, 30.04], [-5.72, 5.55, 29.69], [-7.39, 2.7, 40.66], [-6.55, 0.12, 40.5], [-9.19, 1.09, 40.59], [-9.65, 4.2, 40.3], [-10.43, 0.33, 38.66], [-8.54, 2.47, 38.35], [-11.16, 3.45, 38.56], [-8.55, 5.3, 38.11], [-10.55, 2.07, 36.64], [-10.54, 4.89, 36.26], [-7.91, 3.86, 36.29], [-7.94, 1.37, 35.99], [-9.37, 3.17, 34.5], [-7.5, 5.3, 34.19], [-9.41, 0.72, 34.17], [-6.77, 2.52, 33.84], [-9.48, 4.86, 32.37], [-8.75, 2.15, 32.1], [-11.09, 2.95, 32.02], [-6.93, 4.28, 31.75], [-7.68, 0.41, 30.23], [-10.75, 4.34, 30.03], [-8.11, 3.6, 29.55], [-9.84, 1.78, 29.84], [-12.34, 4.57, 40.66], [-11.5, 1.99, 40.5], [-14.14, 2.96, 40.59], [-13.9, 0.46, 40.3], [-1.22, 2.2, 38.66], [-13.49, 4.34, 38.35], [-1.96, 5.32, 38.56], [-12.8, 1.56, 38.11], [-1.34, 3.94, 36.64], [-0.64, 1.15, 36.26], [-12.16, 0.12, 36.29], [-12.89, 3.24, 35.99], [-14.32, 5.04, 34.5], [-11.76, 1.54, 34.22], [-14.36, 2.55, 34.18], [-11.71, 4.37, 33.86], [-13.77, 1.07, 32.34], [-13.71, 3.95, 32.1], [-1.97, 4.87, 31.88], [-11.13, 0.49, 31.84], [-12.59, 2.17, 30.23], [-0.85, 0.7, 29.86], [-13.04, 5.29, 29.96], [-0.65, 3.69, 29.78]], "largest_force_eV_per_A": 0.08}, "notes_on_the_results": {"warnings": ["The joined cell has rearranged, moving an atom of O in Y₂Si₂O₇ by 1.2 Å, and another search could end elsewhere."]}, "run_times": ["structure search with the learned potential PET-MAD and D3 (204 atoms): 374 s on 16 vCPUs (Intel Xeon).", "r²SCAN+rVV10 potentials and edges of a bulk crystal in our DFT code (11 atoms): 6 s on 16 vCPUs (AMD EPYC).", "HSE06 band edges of a bulk crystal in our DFT code (11 atoms): 8 s on 16 vCPUs (AMD EPYC).", "r²SCAN+rVV10 relaxation of a slab in our DFT code, 3 runs (72 to 204 atoms): 129 to 2,124 s each on 16 vCPUs (AMD EPYC, Intel Xeon).", "r²SCAN+rVV10 single point of a slab in our DFT code, 3 runs (72 to 204 atoms): 72 to 406 s each on 16 vCPUs (AMD EPYC, Intel Xeon)."]}